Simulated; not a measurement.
{"property": "how strain changes a point defect's energies", "host": "silicon", "formula": "Si", "defect": "an interstitial Ir", "symbol": "Ir_i", "method": "Plane-wave PAW DFT, in a supercell of 256 sites with one k-point away from Γ, Gaussian smearing of 0.01 eV and no symmetry, at 0 K and without vibrations, dispersion or spin–orbit coupling. Each charge starts from its own lowest site, structure and spin, which a search of many sites, rebonded shapes and random moves had found in r²SCAN and HSE06, without strain. Other low shapes or spins were tried again here, and any that came lower was taken. HSE06 relaxed the atoms to 0.005 eV/Å without strain, and to 0.01 at each strain of the series. DD-r²SCAN and r²SCAN each moved the atoms again, without strain. Each method has its own lattice and elastic constants, and its cutoff's middle is 390 eV in HSE06, 570 eV in DD-r²SCAN and 570 eV in r²SCAN. DD-r²SCAN is a dielectric-dependent global hybrid on r²SCAN, whose 8.5% of exact exchange is the inverse of r²SCAN's optical permittivity. G₀W₀ gives only the slope of the host's gap, on r²SCAN's orbitals and lattice and among 6×6×6 k-points, and warned that its gap or screening isn't converged. Each relaxed cell was searched for lower electronic states, with an open shell's net spin held. A strained one starts from the unstrained structure and magnetic order, so another form may come lower under strain. Dipoles come from the stress less the perfect supercell's, averaged over the defect's own symmetry. Charged formation energies have Kumagai and Oba's correction, with r²SCAN's static permittivity and its slope in the strain. Their dipoles take the band edge's own slope, in place of the program's estimated offset.", "known_error": "Against measurements, and as a share of their mean size, HSE06 missed the volumes of 12 dopants in Si, Ge, GaAs and diamond by 20% on average, the pressure shifts of 16 levels in Si, Ge, GaAs and InP by 19%, and the traceless dipoles of 6 defects in Si and diamond by 26%, with every clear sign right. Most of those levels' shifts are largely the band's own. No other host was checked, and so no oxide or nitride.", "definitions": "Strain and stress are positive in tension. The conventional cell's a lies along x and its b in the plane of x and y, and tensors are listed as xx, yy, zz, yz, xz and xy. The elastic dipole is minus the formation energy's slope in the strain, with the atoms' chemical potentials fixed. The relaxation volume is that energy's slope in the pressure, where 1 Å³ is 6.24 meV/GPa. It's the crystal's change of volume at a fixed number of sites. An atom's listed neighbours are only its nearest, and may leave out bonds that are over about a tenth longer. A charged defect's values depend on where its electrons go, and have the Fermi level tied to the valence band's top unless they name the conduction band. Where a strain splits either edge, dipoles and slopes take its mean, while the series takes the highest valence state and the lowest conduction one. Under biaxial strain the crystal is a film on the named plane with a free face, and under uniaxial stress a bar along the named direction with free sides, both by linear elasticity. Slopes are for the printed orientation under each equivalent plane or direction. The series takes at each sign the one that lowers the energy most, as if the defect could turn. Each charge is oriented and turned by itself, so the difference of two charges' printed slopes needn't be a level's.", "notes": ["At the charge +1: Another spin lay close in the search, so the spin is uncertain."], "host_crystal": {"space_group": "Fd-3m", "a_b_c_Å": {"HSE06": [5.439, 5.439, 5.439], "DD-r²SCAN": [5.438, 5.438, 5.438], "r²SCAN": [5.444, 5.444, 5.444]}, "volume_per_atom_Å3": {"HSE06": 20.11, "DD-r²SCAN": 20.1, "r²SCAN": 20.17}, "bulk_modulus_GPa": {"HSE06": 98, "DD-r²SCAN": 99, "r²SCAN": 97}, "elastic_constants_in_HSE06_GPa": {"C11": 169, "C12": 63, "C44": 81}, "band_gap_eV": {"HSE06": 1.14, "DD-r²SCAN": 1.13, "r²SCAN": 0.77}, "gap_under_pressure_meV_per_GPa": {"HSE06": -17.8, "DD-r²SCAN": -17.0, "r²SCAN": -17.7, "G₀W₀": -15.4}, "dipole_to_add_per_unit_charge_for_the_conduction_band_in_HSE06_eV": [-1.7, -1.7, -1.7, 0.0, 0.0, 0.0]}, "states": [{"charge": 1, "net_spin_μB": 0, "structure_in_HSE06": {"point_group_within_0.04_Å": "m", "in_words": "One Ir lies between the sites, with 6 Si at 2.26 to 2.48 Å.", "nearest_atoms_Å": ["Ir 0.00 0.00 0.00", "Si 2.15 -0.49 0.49", "Si 0.49 -2.10 -0.97", "Si 0.49 0.97 2.10", "Si -2.15 0.79 -0.79", "Si -0.68 2.32 0.57", "Si -0.68 -0.57 -2.32"]}, "Bader_charges_and_volumes_in_HSE06": "Ir -1.77 e and 24.7 Å³", "elastic_dipole_eV": {"HSE06": [11.4, 6.8, 6.8, -3.1, -2.6, 2.6], "DD-r²SCAN": [11.5, 6.9, 6.9, -3.5, -2.7, 2.7], "r²SCAN": [11.3, 6.7, 6.7, -3.7, -2.5, 2.5]}, "relaxation_volume_Å3": {"HSE06": 13.6, "DD-r²SCAN": 13.7, "r²SCAN": 13.7}, "relaxation_volume_with_the_Fermi_level_at_the_conduction_band_Å3": {"HSE06": 10.8, "DD-r²SCAN": 10.9, "r²SCAN": 10.8}, "slopes_of_the_formation_energy": {"meV_per_%_of_biaxial_strain": {"(0 0 1), (0 1 0)": {"HSE06": -131, "DD-r²SCAN": -134, "r²SCAN": -131}, "(1 0 0)": {"HSE06": -51, "DD-r²SCAN": -53, "r²SCAN": -52}}, "meV_per_%_of_strain_under_uniaxial_stress": {"[1 1 0], [1 0 -1]": {"HSE06": -90, "DD-r²SCAN": -92, "r²SCAN": -88}, "[1 -1 0], [1 0 1]": {"HSE06": -33, "DD-r²SCAN": -34, "r²SCAN": -34}, "[0 1 1]": {"HSE06": 9, "DD-r²SCAN": 12, "r²SCAN": 16}, "[0 1 -1]": {"HSE06": -57, "DD-r²SCAN": -62, "r²SCAN": -64}}}}, {"charge": 0, "net_spin_μB": 1, "structure_in_HSE06": {"point_group_within_0.04_Å": "m", "in_words": "One Ir lies between the sites, with 6 Si at 2.32 to 2.44 Å. The largest moments, in μB, are 0.21 on Ir, 0.17 on Si and 0.11 on Si.", "nearest_atoms_Å": ["Ir 0.00 0.00 0.00", "Si 0.50 2.21 -0.50", "Si 2.05 0.70 0.95", "Si -0.95 0.70 -2.05", "Si -0.84 -2.07 0.84", "Si 0.56 -0.57 2.31", "Si -2.31 -0.57 -0.55"]}, "Bader_charges_and_volumes_in_HSE06": "Ir -1.67 e and 23.6 Å³", "elastic_dipole_eV": {"HSE06": [6.4, 8.7, 6.4, 1.4, -1.3, -1.4], "DD-r²SCAN": [6.5, 8.9, 6.5, 1.5, -1.6, -1.5], "r²SCAN": [6.3, 8.7, 6.3, 1.4, -1.7, -1.4]}, "relaxation_volume_Å3": {"HSE06": 11.7, "DD-r²SCAN": 11.9, "r²SCAN": 11.8}, "slopes_of_the_formation_energy": {"meV_per_%_of_biaxial_strain": {"(0 0 1), (1 0 0)": {"HSE06": -104, "DD-r²SCAN": -106, "r²SCAN": -104}, "(0 1 0)": {"HSE06": -62, "DD-r²SCAN": -65, "r²SCAN": -63}}, "meV_per_%_of_strain_under_uniaxial_stress": {"[1 1 0], [0 1 -1]": {"HSE06": -33, "DD-r²SCAN": -33, "r²SCAN": -34}, "[1 -1 0], [0 1 1]": {"HSE06": -64, "DD-r²SCAN": -66, "r²SCAN": -64}, "[1 0 -1]": {"HSE06": -44, "DD-r²SCAN": -47, "r²SCAN": -47}, "[1 0 1]": {"HSE06": -15, "DD-r²SCAN": -14, "r²SCAN": -12}}}}, {"charge": -1, "net_spin_μB": 0, "structure_in_HSE06": {"point_group_within_0.04_Å": "3m", "in_words": "One Ir lies between the sites, with 6 Si at 2.36 to 2.42 Å.", "nearest_atoms_Å": ["Ir 0.00 0.00 0.00", "Si 0.99 -0.99 1.90", "Si -1.90 -0.99 -0.99", "Si 0.99 1.90 -0.99", "Si -0.41 -2.35 0.41", "Si 2.35 0.41 0.41", "Si -0.41 0.41 -2.35"]}, "elastic_dipole_eV": {"HSE06": [5.0, 5.0, 5.0, 0.0, 0.0, 0.0], "DD-r²SCAN": [5.1, 5.1, 5.1, 0.0, 0.0, 0.0], "r²SCAN": [4.9, 4.9, 4.9, -0.1, 0.1, 0.1]}, "relaxation_volume_Å3": {"HSE06": 8.1, "DD-r²SCAN": 8.2, "r²SCAN": 8.1}, "relaxation_volume_with_the_Fermi_level_at_the_conduction_band_Å3": {"HSE06": 11.0, "DD-r²SCAN": 10.9, "r²SCAN": 10.9}, "slopes_of_the_formation_energy": {"meV_per_%_of_biaxial_strain": {"(0 0 1), (0 1 0), (1 0 0)": {"HSE06": -62, "DD-r²SCAN": -64, "r²SCAN": -62}}, "meV_per_%_of_strain_under_uniaxial_stress": {"[1 1 0], [1 -1 0], [1 0 -1], [0 1 1], [1 0 1], [0 1 -1]": {"HSE06": -29, "DD-r²SCAN": -30, "r²SCAN": -29}}}}], "levels": [{"transition": "(+1/0)", "above_the_valence_band_eV": {"HSE06": 0.31, "DD-r²SCAN": 0.24, "r²SCAN": 0.09}, "growth_of_its_distance_from_the_valence_band_meV_per_GPa": {"HSE06": -12, "DD-r²SCAN": -11, "r²SCAN": -12}, "growth_of_its_distance_from_the_conduction_band_meV_per_GPa": {"HSE06": -6, "DD-r²SCAN": -6, "r²SCAN": -6}}, {"transition": "(0/-1)", "above_the_valence_band_eV": {"HSE06": 0.63, "DD-r²SCAN": 0.6, "r²SCAN": 0.4}, "growth_of_its_distance_from_the_valence_band_meV_per_GPa": {"HSE06": -22, "DD-r²SCAN": -23, "r²SCAN": -23}, "growth_of_its_distance_from_the_conduction_band_meV_per_GPa": {"HSE06": 4, "DD-r²SCAN": 6, "r²SCAN": 5}}], "agreement_of_the_methods": "Each of the defect's volumes and slopes has 3 methods. Of the 23 that aren't close to zero, they agree on every sign, and their range is a median 4% of the largest size. They agree on the order of the charges' volumes.", "series_in_HSE06": {"hydrostatic_pressure": {"volume_change_%": [-1.5, 0.0, 1.5], "pressure_GPa": [1.52, 0.0, -1.42], "band_gap_eV": [1.109, 1.136, 1.162], "charge_+1": {"change_in_formation_energy_meV": [128, 0, -122], "the_same_at_the_conduction_band_meV": [100, 0, -97], "mean_distance_from_Ir_to_its_6_nearest_Si_Å": [2.389, 2.397, 2.406]}, "charge_0": {"change_in_formation_energy_meV": [109, 0, -105], "mean_distance_from_Ir_to_its_6_nearest_Si_Å": [2.381, 2.387, 2.393]}, "charge_-1": {"change_in_formation_energy_meV": [74, 0, -74], "mean_distance_from_Ir_to_its_6_nearest_Si_Å": [2.394, 2.395, 2.396]}, "(+1/0)_above_the_valence_band_eV": [0.288, 0.306, 0.323], "(0/-1)_above_the_valence_band_eV": [0.597, 0.631, 0.662]}, "biaxial_strain_on_(0 0 1)_unless_another_is_named": {"strain_%": [-2.0, -1.0, 0.0, 1.0, 2.0], "stress_GPa": [-3.92, -1.9, 0.0, 1.8, 3.49], "volume_change_per_unit_strain": 1.26, "band_gap_eV": [0.89, 1.015, 1.136, 0.965, 0.799], "rise_of_the_valence_top_beyond_its_mean_slope_meV": [97, 46, 0, 86, 169], "what_spin–orbit_coupling_would_add_to_that_rise_meV": [0, 0, 0, -14, -16], "charge_+1": {"plane": ["(1 0 0)", "(1 0 0)", null, "(0 0 1)", "(0 0 1)"], "change_in_formation_energy_meV": [179, 92, 0, -49, -106], "the_same_at_the_conduction_band_meV": [-67, -29, 0, -220, -443], "mean_distance_from_Ir_to_its_6_nearest_Si_Å": [2.383, 2.39, 2.397, 2.405, 2.415]}, "charge_0": {"plane": ["(0 1 0)", "(0 1 0)", null, "(0 0 1)", "(0 0 1)"], "change_in_formation_energy_meV": [112, 60, 0, -106, -216], "mean_distance_from_Ir_to_its_6_nearest_Si_Å": [2.38, 2.383, 2.387, 2.392, 2.4]}, "charge_-1": {"change_in_formation_energy_meV": [6, 12, 0, -152, -308], "mean_distance_from_Ir_to_its_6_nearest_Si_Å": [2.402, 2.395, 2.395, 2.397, 2.4]}, "(+1/0)_above_the_valence_band_eV": [0.239, 0.273, 0.306, 0.249, 0.196], "(0/-1)_above_the_valence_band_eV": [0.526, 0.584, 0.631, 0.585, 0.539]}, "uniaxial_stress_along_[1 1 0]_unless_another_is_named": {"strain_%": [-1.0, 0.0, 1.0], "stress_GPa": [-1.76, 0.0, 1.7], "volume_change_per_unit_strain": 0.59, "band_gap_eV": [1.027, 1.136, 1.048], "rise_of_the_valence_top_beyond_its_mean_slope_meV": [74, 0, 40], "what_spin–orbit_coupling_would_add_to_that_rise_meV": [-13, 0, -5], "charge_+1": {"direction": ["[0 1 1]", null, "[1 1 0]"], "change_in_formation_energy_meV": [59, 0, -57], "the_same_at_the_conduction_band_meV": [-50, 0, -145], "mean_distance_from_Ir_to_its_6_nearest_Si_Å": [2.389, 2.397, 2.4]}, "charge_0": {"direction": ["[1 0 1]", null, "[1 -1 0]"], "change_in_formation_energy_meV": [13, 0, -69], "mean_distance_from_Ir_to_its_6_nearest_Si_Å": [2.382, 2.387, 2.388]}, "charge_-1": {"change_in_formation_energy_meV": [-45, 0, -69], "mean_distance_from_Ir_to_its_6_nearest_Si_Å": [2.392, 2.395, 2.398]}, "(+1/0)_above_the_valence_band_eV": [0.26, 0.306, 0.295], "(0/-1)_above_the_valence_band_eV": [0.573, 0.631, 0.631]}}, "run_times": ["r²SCAN relaxation and search for lower states of the perfect supercell, in the DFT code (256 atoms): 229 s on 16 vCPUs (AMD EPYC).", "r²SCAN relaxation, in the DFT code (257 atoms): 213 s on 8 vCPUs (AMD EPYC).", "r²SCAN relaxation, in the DFT code (257 atoms): 115 s on 16 vCPUs (AMD EPYC).", "HSE06 relaxation and search for lower states of the perfect supercell, in the DFT code (256 atoms): 30 s on one H200.", "HSE06 relaxation, in the DFT code, 2 runs (257 atoms): 15 to 16 s each on one H200.", "HSE06 relaxation and search for lower states, in the DFT code, 3 runs (257 atoms): 39 to 48 s each on one H200.", "HSE06 relaxations and searches for lower states under strain of the perfect supercell, in the DFT code, 3 runs (256 atoms): 59 to 105 s each on one H100.", "HSE06 relaxations and searches for lower states under strain of the perfect supercell, in the DFT code, 5 runs (256 atoms): 61 to 110 s each on one H200.", "HSE06 relaxations and searches for lower states under strain, in the DFT code, 3 runs (257 atoms): 275 to 289 s each on one H200.", "DD-r²SCAN relaxation and search for lower states of the perfect supercell, in the DFT code (256 atoms): 62 s on one H200.", "DD-r²SCAN relaxation and search for lower states, in the DFT code, 3 runs (257 atoms): 69 to 88 s each on one H200.", "r²SCAN relaxation and search for lower states, in the DFT code, 3 runs (257 atoms): 364 to 572 s each on 16 vCPUs (AMD EPYC, Intel Xeon)."]}